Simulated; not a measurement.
{"formula": "Rb2ReO2F4", "space_group": "Cmc2_1", "property": "effective masses", "method": {"name": "r²SCAN without spin–orbit coupling or phonons, as the bare bands' conductivity masses, averaged over each edge's carriers at 300 K", "program": "The DFT code and BoltzTraP2 26.3.1"}, "notes": ["A carrier's mass is the harmonic mean over directions.", "The distance to the next band is the least at one k-point, among the states within 0.1 eV of the edge.", "Spin–orbit coupling on its heavy atoms can change the masses markedly.", "The moments are held in their order, which a real crystal may have lost at 300 K. Another order, even of nearly the same energy, can halve or double a heavy mass.", "Values are capped at 50 mₑ. A heavier mass is only rough, and the interpolation's noise can make it far too light.", "Coordinates of k are in the reciprocal axes of the conventional cell.", "The remaining notes are on the crystal's structure and ground state.", "The magnetic orders were compared without spin–orbit coupling, which is strong on Re, and can change which is lowest.", "r²SCAN can choose the wrong magnetic order, or give one to a crystal that really has none."], "caution": "Some of these results are doubtful; see the notes after them.", "structure": {"cell": {"a": 5.979, "b": 14.288, "c": 7.069}, "sites": [["Rb", "4a", 0, 0.0504, -0.008], ["Rb", "4a", 0, 0.2721, 0.5], ["Re", "4a", 0, 0.3848, 0.9736], ["O", "8b", 0.2366, 0.3864, 0.8319], ["F", "4a", 0, 0.2473, 0.9753], ["F", "4a", 0, 0.4817, 0.5098], ["F", "8b", 0.2129, 0.3749, 0.1955]], "relaxed_in": "r²SCAN", "starting_structure": "a guess, made by putting other elements into another crystal's structure, and relaxing or resizing it with learned potentials"}, "values": {"electron_mass_mₑ": 21, "electron_masses_by_direction_mₑ": {"along a": 7.4, "along c": "over 50", "along b": "over 50"}, "electron_density_of_states_mass_mₑ": 17, "effective_density_of_conduction_states_at_300_K_per_cm3": 1.7e+21, "conduction_bottom_at": "zone-boundary point k = (0.5, 0.5, 0)", "distance_to_the_next_conduction_band_of_its_spin_eV": 0.39, "hole_mass_mₑ": "over 50", "hole_masses_by_direction_mₑ": {"along a": 49, "along c": "over 50", "along b": "over 50"}, "hole_density_of_states_mass_mₑ": 29, "effective_density_of_valence_states_at_300_K_per_cm3": 4e+21, "valence_top_at": "zone-boundary point k = (0.5, 0.5, 0.5)", "distance_to_the_next_valence_band_of_its_spin_eV": 2.88}, "ground_state": {"method": "r²SCAN", "program": "dft", "energy_above_hull_meV_per_atom": 0, "magnetic_order": "antiferromagnetic", "kind_of_order_is_decided_in_this_method": false}, "notes_on_the_results": {"notes": ["Electrons, whose edge lies at the zone-boundary point k = (0.5, 0.5, 0): 7.41 mₑ along a, 220 along c and 690 along b, with a harmonic mean of 21.3. Their density-of-states mass, with all bands and valleys, is 16.6 mₑ. At the edge's own wavevector, the next band of its spin lies 0.41 eV higher. Among the states within 0.1 eV of the edge, that vertical distance falls to about 0.39 eV.", "The valence band comes within 0.02 eV of its top at the zone-boundary point k = (0.5, 0.5, 0) too.", "Holes, whose edge lies at the zone-boundary point k = (0.5, 0.5, 0.5): 49.2 mₑ along a, 280 along c and 1700 along b, with a harmonic mean of 120. Their band comes within 0.02 eV of that edge at the zone-boundary point k = (0.5, 0.5, 0), where the gap counts as direct. Their density-of-states mass, with all bands and valleys, is 29.2 mₑ. At the edge's own wavevector, the next band of its spin lies 3.04 eV lower. Among the states within 0.1 eV of the edge, that vertical distance falls to about 2.88 eV.", "The gap of these bands, 1.05 eV, is well under HSE06's, 2.37, so their edges may be other states than the real ones, or have other shapes.", "The remaining notes are on the crystal's structure and ground state.", "The magnetic order is undecided, since the lowest states are too close to rank with confidence.", "The gap depends on the order: in r²SCAN and on the same k-points, another state, with a net moment of 1.0 μB per formula unit, has a gap that is 0.13 eV narrower.", "Without a U, the gap in r²SCAN of a compound with moments on an open d shell can be several times too narrow."], "on_the_method": {"known_error": "We have no test on magnets or on bands as narrow as its electrons' and holes', whose masses depend strongly on the functional, and whose real carriers often hop as small polarons."}}, "run_times": {"this_property": ["r²SCAN single point with band energies, 5 runs (18 atoms, 160 k-points, spin-polarised): from 17 s (bands at 2 k-points) to 4.5 min (bands at 320 k-points) on 16 vCPUs, summing to 7.7 min.", "BoltzTraP2, band interpolation and Boltzmann transport (18 atoms, 6 bands, 186 irreducible k-points): 3 s on 4 vCPUs (AMD EPYC).", "Together these used 2.1 vCPU-hours."]}}